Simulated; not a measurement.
{"reaction": "IrH(PF3)3 + N2H4 → IrH(NH2)2(PF3)3", "what": "Oxidative addition in the gas: the metal inserts into the N–NH2 bond of N2H4.", "about": "One reaction of two uncharged molecules in the gas. The first is a precursor for atomic layer or chemical vapour deposition, a fragment of one or the product of its earlier exchanges, and the other a co-reactant, etchant, by-product or radical that it may meet. Such reactions run where doses overlap, and are only analogues of those on a surface. The reaction was listed by rule, so the same pair may react faster in another way, and its molecules may never have been made. Each is taken as a monomer, though some, such as BH3 and many of Al's, dimerise. Formulas show which atoms are joined, and no multiple bonds.", "method": {"program": "PySCF 2.15.1, in Gaussian basis sets with density fitting. Elements beyond Kr have scalar-relativistic core potentials, and lighter ones no relativity.", "search": "The learned potential OrbMol-v2 searched each molecule's shapes, conformers and spins. It sought the path from random guesses with the bonds half made, and by drawing the free molecules together, and followed each saddle down on both sides. Isomers of one complex are taken to interconvert freely.", "structures": "The lowest few forms of each molecule and the lowest path's saddles were relaxed in ωB97X-D3(BJ), in def2-TZVP with def2-SVP on C and H. So were that path's intermediates, and the reactants' complex and the deepest one where the potential binds them by over 34 kJ/mol, in one whole spin. That functional also gave the harmonic vibrations (by finite differences), the dipoles, the Mayer bond orders and the Hirshfeld charges, whose free atoms are spherical, spin-restricted Hartree–Fock ones.", "energies": "Single points on those structures in def2-TZVPD, with no counterpoise correction. ωB97M-V is the main method, and each molecule has the spin that is lowest in it. Open shells are unrestricted, and so is a singlet saddle, pair's complex or molecule with a partly filled d shell, where ωB97X-D3(BJ) finds that lower. Those states were tested for stability only in that functional, from which the others start. The d⁰ molecules of Cr, Ru and Os were tested too, unless a doubt says otherwise, but are taken as open shells only where all four functionals prefer that by 8 kJ/mol or more, since exact exchange favours it. Other singlet molecules are restricted and untested. r²SCAN has no exact exchange, and usually puts barriers too low. Spin–orbit coupling is left out, but for the levels of free O, OH and halogen atoms, which are from separate first-order PBE0 runs in our DFT code.", "thermal_terms": "Ideal gases at 1 bar, of rigid rotors with unscaled harmonic vibrations, each in one conformer. The entropy of modes under about 100 cm⁻¹ is damped by Grimme's formula. All the methods share these terms."}, "known_errors": ["Against measurements on small molecules, ωB97M-V missed three of our five marks. Its reaction enthalpies are off by 7 kJ/mol on average (8%) in 27 cases with no transition metal, which passed, and by 20 (24%) in 14 with one, which missed. Its 16 rates of abstraction are off threefold on average, which passed. Its 12 other rates are off twentyfold, and their changes between like cases by 106%, which missed. The worst are its only two of transition metals: Ti(NMe2)4 with NH3 is ten million times too slow, for no known reason, and Fe(CO)4 with H2, which changes spin, 20,000 times too fast. Its 20 activation energies are off by 7 kJ/mol (42%), which missed. In that order CCSD(T), which lacks that Ti case, is off by 6%, 16%, elevenfold, eightfold and 21%. Four more cases have no calculated rate. Nearly all the rates are of silanes and germanes, and none is of Mo, W, Ru, Rh or Ir, nor of an exchange between centres, a silylation, an addition to an oxo or a transfer of O.", "In 47 random cases with a rate, most of them small, a separate search from other random starts gave one over ten times higher in 1 (2%), by 300,000 times, and over ten times lower in 2.", "DFT refines only the potential's lowest saddle for a stage, unless that fails. "], "molecules": {"IrH(PF3)3": {"spin": "singlet", "charges_e": ["Ir -0.23"], "dipole_D": 0.33, "symmetry_number": 1}, "N2H4": {"spin": "singlet", "reacting_bonds": ["N–N 1.42 Å, order 1.08"], "charges_e": ["N -0.23"], "dipole_D": 2.04, "symmetry_number": 2}, "IrH(NH2)2(PF3)3": {"search": "This form is from a further search, which tried other starts in this spin. It's 192 kJ/mol under the first search's in ωB97M-V, from which the path was sought.", "spin": "singlet", "other_spins_over_it_kJ_mol": {"triplet": {"ωB97M-V": 192.2, "PW6B95-D3(BJ)": 176.2, "PBE0-D3(BJ)": 190.8, "r²SCAN-D4": 183.9}}, "reacting_bonds": ["Ir–N 2.09 Å, order 0.78", "Ir–N 2.09 Å, order 0.76"], "charges_e": ["Ir +0.01"], "dipole_D": 2.81, "symmetry_number": 1}}, "the_parted_bond_in_the_product": "N–N 2.79 Å, order 0.00", "reaction_enthalpy_at_298_K_kJ_mol": {"ωB97M-V": -87.7, "PW6B95-D3(BJ)": -75.6, "PBE0-D3(BJ)": -84.9, "r²SCAN-D4": -108.5, "range": "32.9 kJ/mol, 37% of their mean size", "signs": "agree"}, "of_which_zero_point_kJ_mol": 2.0, "reaction_entropy_at_298_K_J_mol_K": -171.1, "ωB97M-V_reaction_free_energy_at_1_bar_kJ_mol": {"100 °C": -23.7, "200 °C": -6.8, "300 °C": 9.8, "400 °C": 26.1}, "paths": [{"whole_spin": "singlet", "tries": 240, "path": "None was found, which doesn't show that the reaction is slow.", "lowest_complexes_found": [{"what": "the reactants' complex", "enthalpy_over_the_free_reactants_at_298_K_kJ_mol": {"ωB97M-V": -91.3, "PW6B95-D3(BJ)": -76.3, "PBE0-D3(BJ)": -87.7, "r²SCAN-D4": -88.9, "range": "15.0 kJ/mol, 17% of their mean size", "signs": "agree"}, "entropy_at_298_K_J_mol_K": -170.3, "parting": ["N–N 1.43 Å, order 1.05"], "forming": ["Ir–N 2.26 Å, order 0.35", "Ir–N 3.12 Å, order 0.00"], "charge_on_the_first_reactants_atoms_e": -0.24}]}], "doubts": ["Some of these results are doubtful; see the notes after them."], "notes_on_the_results": {"doubts": ["In ωB97X-D3(BJ) IrH(NH2)2(PF3)3 has a singlet form at least 50 kJ/mol lower, in which a new P–N bond has formed, so it may not last."]}, "run_times": ["search over shapes, conformers and spins, with the learned potential OrbMol-v2, 3 runs (6 to 20 atoms): 16 to 130 s each on 4 vCPUs (AMD EPYC).", "ωB97X-D3(BJ) relaxations and vibrations, and single points in four functionals, in PySCF, 3 runs (14 to 20 atoms): 2,361 to 9,596 s each on 32 vCPUs (AMD EPYC, Intel Xeon).", "ωB97X-D3(BJ) relaxations and vibrations, and single points in four functionals, in PySCF (6 atoms): 35 s on 4 vCPUs (AMD EPYC).", "search for a reaction's path, with the learned potential OrbMol-v2, 4 runs (20 atoms): 674 to 1,477 s each on 16 vCPUs (AMD EPYC, Intel Xeon).", "ωB97X-D3(BJ) relaxation of a complex, its vibrations, and single points in four functionals, in PySCF (20 atoms): 5,079 s on 32 vCPUs (AMD EPYC)."]}